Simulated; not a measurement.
{"formula": "LiGdP2S6", "space_group": "P-1", "property": "Bader charges", "method": {"name": "r²SCAN, with Bader's analysis of the density", "program": "our DFT code", "known_error": "In our tests on over 100 crystals, our DFT code's and VASP's mean charges of an element differed by 0.01 e in the median, and by about 0.3 e at most, in perchlorates, where our DFT code's match a calculation with all the electrons."}, "notes": ["Sites are numbered by element in the order of the structure's list, and are given only where an element's atoms differ by 0.05 e or more.", "A Bader charge is not an oxidation state: in a salt it's usually smaller, and in an alloy it also counts how the atoms share the space.", "Our own script averages the atoms' charges, and gives any maximum of the density on a bond between two like atoms of a non-metal or metalloid to those atoms.", "The remaining notes are on the crystal's structure and ground state.", "The gap in r²SCAN is typically 20 to 30% too narrow, by our tests.", "r²SCAN can choose the wrong magnetic order, or give one to a crystal that really has none."], "caution": "The crystal's structure or ground state is in some doubt; see the notes after the results.", "structure": {"cell": {"a": 6.877, "b": 7.153, "c": 9.159, "alpha": 88.75, "beta": 86.83, "gamma": 84.73}, "sites": [["Li", "2i", 0.0407, 0.1581, 0.1425], ["Gd", "2i", 0.4793, 0.624, 0.2558], ["P", "2i", 0.1433, 0.546, 0.5294], ["P", "2i", 0.4308, 0.8975, 0.9348], ["S", "2i", 0.1358, 0.5477, 0.752], ["S", "2i", 0.172, 0.7933, 0.4297], ["S", "2i", 0.2006, 0.8273, 0.069], ["S", "2i", 0.3433, 0.3368, 0.4557], ["S", "2i", 0.3589, 0.3251, 0.0634], ["S", "2i", 0.3603, 0.0173, 0.7443]], "relaxed_in": "r²SCAN", "starting_structure": "a guess, made by putting other elements into another crystal's structure, and relaxing or resizing it with learned potentials"}, "values": {"mean_charges_e": {"Li": 0.91, "Gd": 1.97, "P": 1.37, "S": -0.94}, "charges_of_unlike_sites_e": {"P1": 1.4, "P2": 1.34, "S1": -0.97, "S2": -0.92, "S3": -0.98, "S4": -0.88, "S5": -0.96, "S6": -0.9}, "mean_basin_volumes_Å3": {"Li": 4.4, "Gd": 16.8, "P": 10.6, "S": 30.2}}, "ground_state": {"method": "r²SCAN", "program": "our DFT code", "energy_above_hull_meV_per_atom": 0, "magnetic_order": "ferromagnetic", "kind_of_order_is_decided_in_this_method": false}, "notes_on_the_results": {"notes": ["The remaining notes are on the crystal's structure and ground state.", "The magnetic order is undecided, since the lowest states are too close to rank with confidence."]}, "run_times": {"this_property": ["Our DFT code, r²SCAN single point with Bader charges (20 atoms, 96 k-points, spin-polarised): 67 s on 16 vCPUs (Intel Xeon)."]}}